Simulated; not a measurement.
{"property": "nucleation of a metal on a surface: a small cluster, flat against heaped", "metal": "Mn", "atoms": 3, "substrate": "monolayer 1T-HfS₂", "series": ["Mn clusters on monolayer 1T-HfS₂, by the number of atoms", "Clusters of 3 atoms on monolayer 1T-HfS₂, by the metal", "Clusters of 3 Mn atoms, by the substrate"], "slab": "It's one free-standing layer. Its cell has 48 atoms.", "method": "Plane-wave PAW DFT, with a dipole correction, a 2×2 k-mesh and 0.03 eV of Gaussian smearing, from which the energies are extrapolated to none. r²SCAN+rVV10 (cutoff 510 eV) chose the structures. PBEsol (420 eV) and rev-vdW-DF2 (420 eV) relaxed those again wherever they give a value, with no wider search. Each of these has its own lattice constant. In the DFT code each final energy had a search for lower electronic states with collinear spins, which doesn't try every magnetic order. There is no spin–orbit, zero-point or thermal term, and no vibrations were calculated. The free atom is in each method's lowest state, which needn't be the real atom's.", "search": "The learned potentials PET-MAD-S v1.6.0 and PET-OMat-S v1.0.0 (with D3) and a third one relaxed 390 random, grown and altered starts, and any that split or came within 4.3 Å of its periodic image was dropped. r²SCAN+rVV10 at 450 eV on a 1×1 k-mesh shifted off Γ began to relax 19 of their low structures, and went on with 9, of which 3 had the full settings. A potential also chose some of the relaxations' steps, but every structure here ends on DFT's own forces (at most 0.06 eV/Å, or 0.08 in the other relaxed methods).", "definitions": "A cluster is heaped if an atom sits on top of others, or stands over 1.2 Å above one and clearly further from the slab, so an upright one counts. Any other is called flat, and can be tilted, puckered or even three-dimensional. Either may be a saddle. One under which a bond of the slab has parted counts apart, as reacted. Reactions, alloying and defects weren't searched for. But for their difference, the energies are of the lower of flat and heaped, and a positive binding is a gain.", "known_errors": "This method missed our own marks against measurements. In r²SCAN+rVV10, dimers' binding on metals had a median error of 47% (0.09 eV; always guessing the measured median gives 34%), too strong in 6 of 14, with the right sign in 10 of 11 changes over 0.1 eV. Lone atoms' binding, nearly all on metals, had a median error of 26% (0.53 eV; always guessing the measured median gives 15%), too strong in 21 of 26, with the right sign in 48 of 62 changes over 0.1 eV. Whether the flat cluster of six is the lower gave the observed wetting in 50 of 59 pairs, and wrongly said 'wets' in 9 and 'does not wet' in 0, while guessing that metals alone are wetted gets 50. No nitride, silica or passivated face was among these. A search of twice the effort from another seed, on 25 random pairs of this sort, ended over 0.1 eV lower for 8 of 129 structures and as much higher for 1 (by at most 1.2 eV, or 11% of that one's binding against free atoms). It found 6 forms that the first hadn't, and missed 3. With a denser mesh (and a metal one layer thicker) or a wider sheet, the binding per atom of 12 clusters of four against free atoms moved by at most 0.09 eV (2%). Heaped less flat moved by at most 0.11 eV (10% of its mean size), but for one case whose new search missed the lowest heap, by 2.0 eV.", "doubts": ["Some of these results are doubtful; see the notes after them."], "note": "Its flat form's atoms differ in height by 1.0 Å, so that form isn't a level layer.", "energies_eV": {"heaped less flat, for the whole cluster (positive if flat is lower)": {"r²SCAN+rVV10": 0.05, "rev-vdW-DF2": 0.5}, "binding per atom, against lone adatoms": {"r²SCAN+rVV10": -0.26}, "binding of the last atom, against a lone adatom": {"r²SCAN+rVV10": -0.19}, "binding per atom, against free atoms": {"r²SCAN+rVV10": 2.14, "PBEsol": 3.14, "rev-vdW-DF2": 2.45}}, "agreement_on_the_sign": {"heaped less flat, for the whole cluster (positive if flat is lower)": "too close to tell, as a value is within 0.05 eV of zero", "binding per atom, against lone adatoms": "all 3 methods agree"}, "changes_of_form": ["In PBEsol the heaped cluster became flat.", "The methods' values for the flat cluster are of unlike magnetic states, whose atoms' moments sum to 3.3 μB in r²SCAN+rVV10, 0.2 μB in PBEsol and 0.0 μB in rev-vdW-DF2.", "The methods' values for the heaped cluster are of unlike magnetic states, whose atoms' moments sum to 4.0 μB in r²SCAN+rVV10, 0.2 μB in PBEsol and 2.5 μB in rev-vdW-DF2."], "structures_in_r²SCAN+rVV10": {"surface_cell_ang": [[14.53, 0.0], [7.27, 12.59]], "flat": {"shape": "planar", "raised_atoms": 0, "distances_between_neighbours_ang": [2.62, 2.72], "each_atom's_nearest_in_the_slab_ang": ["S 2.40, S 2.48, S 2.54", "S 2.25, S 2.27, S 2.29", "S 2.44, S 2.54"], "heights_over_the_clean_slab's_highest_atom_but_H_ang": [1.34, 0.71, 1.71], "largest_move_of_a_slab_atom_but_H_ang": 0.15, "bader_charge_e": 2.05, "atoms'_Hirshfeld_moments_muB": [4.7, 3.2, -4.6], "moment_of_the_cell_muB": 2.5, "work_function_eV": 4.41, "binding_within_the_cluster_lifted_off_and_frozen_eV": 1.69, "binding_of_that_frozen_cluster_to_the_slab_eV": 4.71, "distance_to_its_periodic_image_ang": 11.0, "atoms_from_its_middle_ang": ["Mn 0.33 1.88 0.09", "Mn -1.39 -1.28 -0.55", "Mn 1.06 -0.60 0.46"], "nearest_slab_atoms_ang": ["S -1.54 0.87 -1.21", "S 0.45 -2.46 -1.17", "S -3.30 -2.38 -1.16", "S 0.36 3.90 -1.21", "S 2.18 0.75 -1.24", "Hf 0.25 -0.34 -2.74", "Hf -1.47 -3.42 -2.68", "Hf -3.26 -0.30 -2.73"]}, "heaped": {"shape": "planar", "raised_atoms": 1, "distances_between_neighbours_ang": [2.66], "each_atom's_nearest_in_the_slab_ang": ["S 3.34", "S 2.35, S 2.35, S 2.39", "S 2.36, S 2.36, S 2.40"], "heights_over_the_clean_slab's_highest_atom_but_H_ang": [3.11, 1.08, 1.12], "largest_move_of_a_slab_atom_but_H_ang": 0.15, "bader_charge_e": 1.73, "atoms'_Hirshfeld_moments_muB": [4.6, -4.2, -4.3], "moment_of_the_cell_muB": -3.0, "highest_filled_and_lowest_empty_level_on_the_mesh_from_the_vacuum_eV": [-4.41, -4.21], "binding_within_the_cluster_lifted_off_and_frozen_eV": 1.76, "binding_of_that_frozen_cluster_to_the_slab_eV": 4.59, "distance_to_its_periodic_image_ang": 11.1, "atoms_from_its_middle_ang": ["Mn 0.02 0.10 1.34", "Mn 1.73 -0.05 -0.69", "Mn -1.75 -0.05 -0.65"], "nearest_slab_atoms_ang": ["S -0.01 -1.25 -1.72", "S 1.83 2.06 -1.72", "S -1.84 2.05 -1.72", "S 3.63 -1.09 -1.71", "S -3.63 -1.09 -1.72", "Hf 0.01 0.92 -3.17", "Hf 1.77 -2.13 -3.26", "Hf -1.78 -2.13 -3.27", "Hf 3.63 0.99 -3.27"]}}, "lone_adatom": {"binding_against_the_free_atom_eV": {"r²SCAN+rVV10": 2.4}, "in_r²SCAN+rVV10": {"each_atom's_nearest_in_the_slab_ang": ["S 2.27, S 2.27, S 2.32"], "heights_over_the_clean_slab's_highest_atom_but_H_ang": [0.8], "largest_move_of_a_slab_atom_but_H_ang": 0.11, "bader_charge_e": 0.98, "atoms'_Hirshfeld_moments_muB": [3.9], "moment_of_the_cell_muB": 3.0, "work_function_eV": 4.78}}, "free_atom's_unpaired_electrons": {"r²SCAN+rVV10": 5.0, "PBEsol": 5.0, "rev-vdW-DF2": 5.0, "HSE06+D3(BJ)": 5.0}, "clean_slab_in_r²SCAN+rVV10": {"band_edges_from_the_vacuum_on_a_3x3_mesh_through_Gamma_eV": [-6.71, -5.08]}, "other_runs": "Those of the lone adatom, the clean slab and the other references are in this pair's record of two atoms, and each smaller cluster's in its own.", "notes_on_the_results": {"doubts": ["The program questioned the state or energy of the lone adatom in HSE06+D3(BJ) (excitonic_instability), the flat cluster of 2 in HSE06+D3(BJ) (excitonic_instability) and the heaped cluster of 2 in HSE06+D3(BJ) (dispersion_reference_change)."]}, "run_times": ["relaxations with a learned potential, and not DFT, 4 runs (51 atoms): 1 to 10 s each on one shared H100.", "search for a cluster's structures on the learned potential PET-MAD-S v1.6.0 (51 atoms): 463 s on 8 vCPUs (AMD EPYC).", "search for a cluster's structures on the learned potential PET-OMat-S v1.0.0 (51 atoms): 357 s on 8 vCPUs (AMD EPYC).", "r²SCAN+rVV10 points of a first look at a cluster, in the DFT code, 10 runs (51 atoms): 13 to 21 s each on one H100.", "r²SCAN+rVV10 points of a first look at a cluster (first steps chosen on PET-MAD-S v1.6.0, corrected to them), in the DFT code, 4 runs (51 atoms): 20 to 23 s each on one H100.", "r²SCAN+rVV10 points of a first look at a cluster (first steps chosen on PET-OMat-S v1.0.0, corrected to them), in the DFT code, 5 runs (51 atoms): 19 to 20 s each on one H100.", "r²SCAN+rVV10 points that relax a cluster (first steps chosen on PET-OMat-S v1.0.0, corrected to them), in the DFT code, 2 runs (51 atoms): 27 to 36 s each on one H100.", "r²SCAN+rVV10 points that relax a cluster, in the DFT code, 6 runs (51 atoms): 11 to 21 s each on one H100.", "r²SCAN+rVV10 points that relax a cluster (first steps chosen on PET-MAD-S v1.6.0, corrected to them), in the DFT code (51 atoms): 32 s on one H100.", "r²SCAN+rVV10 points that relax a cluster, with the search for lower states, in the DFT code, 3 runs (51 atoms): 39 to 71 s each on one H100.", "PBEsol points that relax a cluster, with the search for lower states, in the DFT code, 2 runs (51 atoms): 41 to 60 s each on one H100.", "rev-vdW-DF2 points that relax a cluster, with the search for lower states, in the DFT code, 2 runs (51 atoms): 30 to 70 s each on one H100.", "r²SCAN+rVV10 single points of a cluster lifted off its slab, with the search for lower states, in the DFT code, 2 runs (3 atoms): 11 to 13 s each on one H100."]}